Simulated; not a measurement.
{"property": "local vibrational modes of a defect", "host": "α-quartz SiO₂", "formula": "SiO2", "defect": "S on a site of O paired with a vacancy of Si", "symbol": "S_O–v_Si", "charge": "0", "space_group_of_the_host": "P3_221", "series": ["Local modes of S on a site of O paired with another defect, in α-quartz SiO₂", "Local modes of S_O–v_Si in α-quartz SiO₂, by charge", "Local modes of S_O–v_Si(0) across hosts"], "method": "Every value is calculated by DFT, and not measured, in the plane-wave PAW program VASP 6.6.1, and is in the meta-GGA r²SCAN unless it's under another method's name. The cell has 72 sites, on the lattice of r²SCAN in our DFT code, with one mean-value k-point, a cutoff of 500 eV and the PAW files O_GW_new, S_GW and Si. Each run began with a rough one in PBEsol. The form and spin that it starts from were the lowest at this charge in HSE06, in a search of many sites, shapes and spins in our DFT code, on an earlier build, in which this charge is stable for some Fermi levels. That leaves out states whose carrier spreads into the host's bands. Such a search misses a lower form in about 4% of cases. r²SCAN relaxed that start, and moved the light atom (S#1) by ±0.02 Å along three axes. The other force constants began as the perfect supercell's in r²SCAN, with guessed springs for new bonds. Those that a local mode needs were then calculated, by further moves along it, until at least 95% of it lay along calculated moves. That analysis is by our own code. To compare methods, the screened hybrid HSE06 and the GGAs PBEsol and RPBE were each set to relax the defect in that cell, and to move it there along the highest of those modes, up to three (only the highest of a degenerate set), allowing for a small change in their shape. All keep that one lattice. Each method's own would change its values. There is no dispersion term, spin–orbit coupling, temperature or zero-point expansion of the lattice.", "lab_check": "For modes of heavier atoms, r²SCAN passed a check against 45 measured lines in semiconductors, with none in an oxide. It found no mode for one. Its harmonic values of the rest were 2.0% off on average and 9% at worst, and its changes between defects in one host were 8% off, with the right sign in 269 of the 270 that were over 3%. HSE06 was about 2% off, and PBEsol and RPBE 3 to 4% too low. Over both H and heavier atoms, 45 isotope shifts were 4.6% off. Most of the measured lines were read in abstracts, reviews and tables, and no mode in a gap of the host's bands was among them.", "known_error": "In 95 defects in oxides, nitrides and other crystals with wide gaps, a cell of about twice this size changed local modes by 0.5% on average and 2.6% at most, but for one that relaxed otherwise. A 2×2×2 k-mesh changed those of about 120 defects by 0.2% on average and 3% at most. Harder PAW files at 950 eV changed 115 defects' modes by 0.5% on average and 7% at most. Moving every atom changed three defects' by at most 0.2%. A mode near a band's edge can count as local in one cell and not in another, and one can be missed if it's weakly localised, above all in a gap, or if it lies mostly on a displaced neighbour. Under 1,000 cm⁻¹ HSE06's values, which come from its forces, are now and then rough. ", "definitions": "A local mode here lies outside the perfect crystal's phonon bands (over 1% above their top, or in a gap and 2.5% clear of them), and has at least 30% of its kinetic energy on the light atoms and their neighbours. The defect's other atoms may have modes of their own, which are given apart, and only where they were calculated and lie over 2% above the bands. The point group is that of the atoms within about 3 Å of the defect, to 0.05 Å. Modes that it makes degenerate are given as one, at their mean, since the cell's shape and its k-points can split them, and can lower the point group too. Wavenumbers are harmonic unless they're called anharmonic, and are for each element's commonest isotope. Whether a mode shows in infrared absorption or Raman scattering isn't calculated. A light atom's force constants and own wavenumbers are with every other atom held, along its three principal axes, and aren't lines of a spectrum. Its quartiles are those of the wavenumbers among which its kinetic energy along that axis is shared once all atoms move. Inside the host's bands these are rough, since they rest mostly on the perfect crystal's force constants, and are no sharp lines. A small v is a vacancy.", "notes": ["The defect's name may not fit its relaxed structure. The values are those of the structure that is given.", "HSE06 gave no result. Its relaxation stopped with forces of 0.13 eV/Å."], "structure_in_r²SCAN": {"shape": "One O lies between the sites, with 2 Si at 1.62 to 1.76 Å. One S lies between the sites, with 2 O at 1.61 Å and 1 Si at 2.43 Å. One O lies 0.65 Å from a 2-fold site of O, with 2 Si at 1.62 to 1.76 Å. A 2-fold site of O is empty, 1.12 Å from the O, 2.84 Å from the S and 4.33 Å from the O. A 4-fold site of Si is empty, 1.89 Å from the O, 1.33 Å from the S and 3.58 Å from the O. A 2-fold site of O is empty, 2.14 Å from the O, 1.10 Å from the S and 2.03 Å from the O.", "point_group": "C1", "atoms_Å": {"S#1": "0.000 0.000 0.000", "O#2": "0.036 -0.145 -1.602", "O#3": "1.110 1.141 0.238", "Si#4": "-1.958 1.331 0.527", "Si#5": "-3.274 -0.810 2.565", "O#6": "-2.418 -0.158 1.355", "O#7": "0.372 -1.839 -3.558", "O#8": "-1.206 2.331 -0.703"}, "largest_force_left_eV/Å": 0.01}, "electrons_in_r²SCAN": {"net_spin_μB": 0, "least_gap_within_one_spin_at_the_k_point_eV": 4.38, "energies_of_other_net_spins_above_it_unrelaxed_eV": {"2 μB": 3.7}}, "top_of_the_host's_phonon_bands_in_r²SCAN": "1226 cm⁻¹, from the force constants of a perfect cell of 144 sites. Those lack the long-range field of the longest longitudinal optical waves, which may lie higher, or in a gap. Without that field a gap among the optical bands can also close, and a mode in it then isn't listed.", "local_modes": [{"r²SCAN_wavenumber_cm⁻¹": 974, "degeneracy": 1, "lies": "in the gap between the host's phonon bands, from 861 to 1062 cm⁻¹", "motion": "It's mostly a motion of other atoms, with under a tenth of its kinetic energy on S#1.", "shares_of_its_kinetic_energy": {"O#6": 0.3, "O#3": 0.18, "Si#5": 0.14, "O#2": 0.13, "S#1": 0.04, "O#8": 0.02}, "moves_for_a_longest_of_1": {"S#1": "-0.17 -0.10 0.15", "O#2": "0.24 -0.25 -0.57", "O#3": "0.70 0.23 0.26", "Si#4": "0.04 0.03 0.01", "Si#5": "0.26 0.25 -0.37", "O#6": "-0.50 -0.53 0.69", "O#8": "-0.07 0.15 -0.22"}, "changes_of_bonds_with_those_moves": {"S#1–O#2": 0.75, "S#1–O#3": 0.85, "S#1–Si#4": -0.13}, "isotopes_in_r²SCAN": [{"change": "³⁴S in place of ³²S at S#1", "wavenumber_cm⁻¹": 973, "shift_cm⁻¹": -1.0}], "by_method_cm⁻¹": {"r²SCAN": 974, "PBEsol": 953, "RPBE": 927}, "methods'_range_as_%_of_their_mean": 5.0}, {"r²SCAN_wavenumber_cm⁻¹": 923, "degeneracy": 1, "lies": "in the gap between the host's phonon bands, from 861 to 1062 cm⁻¹", "motion": "It's mostly a motion of other atoms, with under a tenth of its kinetic energy on S#1.", "shares_of_its_kinetic_energy": {"O#3": 0.24, "O#6": 0.2, "O#2": 0.17, "Si#5": 0.12, "S#1": 0.06, "O#8": 0.05}, "moves_for_a_longest_of_1": {"S#1": "-0.26 -0.13 0.21", "O#2": "0.28 -0.31 -0.73", "O#3": "0.88 0.32 0.34", "Si#4": "0.13 -0.12 -0.03", "Si#5": "-0.26 -0.25 0.40", "O#6": "0.40 0.54 -0.63", "O#7": "-0.05 -0.02 -0.04", "O#8": "0.02 -0.19 0.43"}, "changes_of_bonds_with_those_moves": {"S#1–O#2": 0.96, "S#1–O#3": 1.12, "S#1–Si#4": -0.36}, "isotopes_in_r²SCAN": [{"change": "³⁴S in place of ³²S at S#1", "wavenumber_cm⁻¹": 921, "shift_cm⁻¹": -1.6}], "by_method_cm⁻¹": {"r²SCAN": 923, "PBEsol": 898, "RPBE": 870}, "methods'_range_as_%_of_their_mean": 5.9}], "light_atoms_in_r²SCAN": [{"atom": "S#1", "neighbours_Å": {"O#2": 1.609, "O#3": 1.61, "Si#4": 2.426}, "principal_axes": [{"axis": "-0.26 -0.13 0.96", "force_constant_eV/Å²": 33.0, "own_wavenumber_cm⁻¹": 530, "quartiles_cm⁻¹": [190, 390, 720]}, {"axis": "0.69 0.67 0.28", "force_constant_eV/Å²": 31.1, "own_wavenumber_cm⁻¹": 514, "quartiles_cm⁻¹": [160, 300, 740]}, {"axis": "-0.67 0.73 -0.08", "force_constant_eV/Å²": 16.0, "own_wavenumber_cm⁻¹": 369, "quartiles_cm⁻¹": [280, 380, 420]}]}], "bonds_by_method_Å": {"mean from S#1 to O#2 and O#3": {"r²SCAN": 1.609, "PBEsol": 1.615, "RPBE": 1.629}}, "host_crystal": {"primitive_cell_Å": ["4.9192 0.0000 0.0000", "-2.4596 4.2602 0.0000", "0.0000 0.0000 5.4160"], "supercell_matrices": {"72 sites": [[-1, -2, -1], [1, 2, -1], [2, 0, -1]]}}, "run_times": ["r²SCAN relaxation, force constants and local modes, in VASP, in the small cell (71 atoms): 6,483 s on 16 vCPUs (AMD EPYC).", "another method's or cell's relaxation and displacements, in VASP, with no result: 3,552 s on 16 vCPUs (AMD EPYC).", "PBEsol relaxation and displacements, in VASP, in the small cell (71 atoms): 1,265 s on 16 vCPUs (Intel Xeon).", "RPBE relaxation and displacements, in VASP, in the small cell (71 atoms): 651 s on 16 vCPUs (AMD EPYC).", "r²SCAN single point at another spin, in VASP, in the small cell (71 atoms): 104 s on 16 vCPUs (AMD EPYC)."]}